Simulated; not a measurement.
{"formula": "Rb2Cu2VTe4", "space_group": "C222", "property": "plasma frequency and Fermi velocity", "method": {"name": "r²SCAN+rVV10", "program": "The DFT code and BoltzTraP2 26.3.1", "known_error": "In our tests on 28 metals, its plasma frequencies missed the measured ones by 13% in the median and were mostly too high, most of all in the magnets Fe and FeSn, at 1.7 and 2.6 times the measured."}, "notes": ["BoltzTraP2 interpolated the bands from 360 irreducible k-points. The sums over the Fermi surface are at 300 K, without spin–orbit coupling. The plasma frequency is Drude's, unscreened. All electrons are taken to have one mean free path λ, which isn't calculated. Correlations that make electrons heavier are left out.", "These are the figures of the magnetic order that is given, and can change much with that order.", "The remaining notes are on the crystal's structure and ground state.", "r²SCAN+rVV10 can give a metal moments that are too large, or that the real one lacks, and can choose the wrong order."], "caution": "Some of these results are doubtful; see the notes after them.", "structure": {"cell": {"a": 6.123, "b": 14.312, "c": 6.124}, "sites": [["Rb", "4k", 0.25, 0.25, 0.252], ["Cu", "2a", 0, 0, 0], ["Cu", "2c", 0.5, 0, 0.5], ["V", "2b", 0, 0.5, 0], ["Te", "8l", 0.2481, 0.3998, 0.7524]], "relaxed_in": "r²SCAN+rVV10", "starting_structure": "a guess, made by putting other elements into another crystal's structure, and relaxing or resizing it with learned potentials"}, "values": {"plasma_frequency_eV": 1.25, "rms_fermi_velocity_1e5_m_per_s": 2.53, "resistivity_times_mean_free_path_1e-16_ohm_m2": 80.5, "lowest_plasma_frequency_eV": 0.52, "highest_plasma_frequency_eV": 1.54, "resistivity_times_mean_free_path_along_best_axis_1e-16_ohm_m2": 51.4, "resistivity_times_mean_free_path_along_worst_axis_1e-16_ohm_m2": 398, "spin_polarisation_of_current_percent": 100}, "ground_state": {"method": "r²SCAN+rVV10", "program": "dft", "energy_above_hull_meV_per_atom": 0, "magnetic_order": "ferromagnetic", "kind_of_order_is_decided_in_this_method": false}, "notes_on_the_results": {"notes": ["The plasma frequency is 1.54 eV along a, 1.42 along c and 0.52 along b, with a root mean square of 1.25.", "The resistivity times λ is 51.4 × 10⁻¹⁶ Ω m² along a, 65.3 along c and 398 along b, with a harmonic mean of 80.5.", "The mean plasma frequency is 1.25 eV for the majority spin and 0.00 eV for the minority spin, which add in squares. In these sums the two spins have 0.28 and 0.00 states per eV and atom. With one relaxation time, the current's spin polarisation is 100%, in favour of the majority spin.", "In this method it has few carriers, whose number rests on a slight overlap of the bands, so these figures are only rough.", "The remaining notes are on the crystal's structure and ground state.", "The magnetic order is undecided, since the lowest states are too close to rank with confidence."]}, "run_times": {"this_property": ["r²SCAN+rVV10 single point with band energies, 5 runs (9 atoms, 320 k-points, spin-polarised): from 45 s (bands at 62 k-points) to 2.5 min (bands at 320 k-points) on 16 vCPUs (Intel Xeon), summing to 6.7 min.", "BoltzTraP2, band interpolation and Boltzmann transport, 3 runs (9 atoms, 5 bands): from 2 s (150 irreducible k-points) to 3 s (62 irreducible k-points) on 4 vCPUs, summing to 7 s.", "Together these used 1.8 vCPU-hours."]}}